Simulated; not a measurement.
{"material": "F-43m TiNiSn(110) on P4mm PbTiO₃(100)", "family": "junctions of semiconductors and insulators", "design": {"substrate": "PbTiO3", "film": "TiNiSn", "fit": 1}, "method": "One abrupt interface between two stoichiometric slabs in vacuum, at 0 K, with the film strained to the substrate. Indices are on the axes of each space group's standard setting. Each crystal was relaxed beforehand in r²SCAN+rVV10 in VASP. The learned potential PET-MAD ranked its faces and endings, and with D3 chose the arrangement, and but for magnetic metals and some other magnets set the film's thinning and inner displacements and each slab's far face, which DFT holds as they are. r²SCAN+rVV10 in our DFT code (PAW, 480 eV, dipole correction) relaxed up to 6 Å on each side of the interface, and the same atoms of each slab alone, for up to three pairs of endings. The values are those of the pair with the highest work of separation less the cost of its two cuts, which is the potential's less what the bare slabs gain in DFT. Band edges are those of the unstrained bulk crystals in HSE06, plus any spin–orbit shift from r²SCAN in VASP, lined up by the atoms' potentials in each slab's middle, and followed to the interface along any field there.", "check_against_measurements": {"summary": "The valence offsets were compared with published measurements on 103 pairs, whatever face was measured, and the conduction offsets on 40, many of them derived from measured gaps. They were 0.91 and 0.93 eV off (root mean square). Half of the valence offsets were within 0.38 eV, but 19 missed by over 1 eV, and the worst by 3.9 eV. Sorted afterwards, those with a face that is said to be made neutral by a partly filled plane, or with a warning of a field, did no better than predicting no change, and those with a gap of over 6 eV were about 1.2 eV off. The work and the dipole are unchecked. About a fifth of the library was added after this comparison: most of its magnets, ordered alloys and semimetals, every crystal of over 24 atoms, and those with Pr, Nd or a noble gas.", "properties": {"valence offset": {"bar": "missed, with a mean error in a change of 0.92 eV, against a bar of 0.35 and 1.76 for predicting no change", "least_change_taken_as_resolved": "0.95 eV"}, "conduction offset": {"bar": "missed, with a mean error in a change of 0.70 eV, against a bar of 0.35 and 1.42 for predicting no change", "least_change_taken_as_resolved": "0.95 eV"}}}, "known_limit": "Our DFT code often warns that a k-mesh, which is shifted off Γ, lacks the crystal's symmetry. For 107 bulk crystals with that warning, the HSE06 gaps were within 0.1 eV of VASP's. Its effect on the slabs is untested.", "warnings": ["Nothing tests how far the two crystals would react in time, or whether this interface could be grown. Other faces, endings or oxygen contents can give very different values."], "caution": "Some of these results are doubtful; see the notes after them.", "substrate": {"formula": "PbTiO3", "space_group": "P4mm", "lattice_lengths_A": [3.895, 3.895, 4.133], "face": "(100)", "cells_in_the_ending": 1, "outer_planes_before_relaxing": "TiO₂, PbO at 1.9 Å", "on_the_relaxed_bare_face": "each element's outermost atom lies at a depth of 0.0 Å for O, 0.2 Å for Ti and 1.8 Å for Pb", "hse06_gap_eV": 2.86, "r2scan_rvv10_gap_without_spin_orbit_coupling_eV": 2.0, "spin_orbit_coupling_included": true, "bare_ionisation_energy_eV": 6.12, "bare_electron_affinity_eV": 3.27}, "film": {"formula": "TiNiSn", "space_group": "F-43m", "lattice_lengths_A": [5.893, 5.893, 5.893], "face": "(110)", "cells_in_the_ending": 1, "outer_planes_before_relaxing": "TiNiSn, TiNiSn at 2.1 Å", "on_the_relaxed_bare_face": "each element's outermost atom lies at a depth of 0.0 Å for Sn, 0.3 Å for Ti and 0.3 Å for Ni", "note": "The lattice lengths are the unstrained crystal's, and the bare levels the strained film's.", "hse06_gap_eV": 0.6, "r2scan_rvv10_gap_without_spin_orbit_coupling_eV": 0.54, "spin_orbit_coupling_included": true, "bare_ionisation_energy_eV": 4.87, "bare_electron_affinity_eV": 4.28}, "fit": "2 cells of TiNiSn(110) on 3 of PbTiO₃(100), with [1-10] along [001], in 48.3 Å² and 141 atoms; the film is strained by −0.8% and −0.9% in the plane and +0.7% along its normal", "values": {"valence_offset_eV": 2.05, "conduction_offset_eV": -0.21, "work_of_separation_J_per_m2": 1.7, "shortest_distance_across_A": 1.94, "interface_dipole_eV": 0.8, "alignment": "straddling (type I), with the lower conduction edge in TiNiSn and the higher valence edge in TiNiSn"}, "standard_errors": {}, "definitions": {"valence_offset_eV": "The film's valence edge less the substrate's.", "conduction_offset_eV": "The film's conduction edge less the substrate's.", "work_of_separation_J_per_m2": "The energy to part the interface into two relaxed slabs, with the film still strained.", "shortest_distance_across_A": "The shortest distance between an atom of the substrate and one of the film.", "interface_dipole_eV": "How far joining raises the film's levels against the substrate's, from where a common vacuum level puts them."}, "search": ["the learned potential PET-MAD, with D3's dispersion, relaxed 32 placings of 2 pairs of endings, and has a work of separation of 1.86 J/m² for this one", "PbTiO₃ ends, before relaxing and in one cell of its face, in TiO₂, PbO at 1.9 Å", "TiNiSn ends, before relaxing and in one cell of its face, in TiNiSn, TiNiSn at 2.1 Å"], "other_endings": ["in the same DFT with PbTiO₃ ending in PbO, TiO₂ at 1.9 Å, which ranks 0.24 J/m² behind: valence offset +2.07 eV, conduction offset −0.19 eV, dipole +1.82 eV and work of separation 1.47 J/m², with a bare ionisation energy of 5.13 eV for PbTiO₃ and Ti–O nearest across (its joined cell's furthest atom, of O, moved 0.57 Å; less sure, for next to no gap in the joined cell)"], "bonding": "shortest distance across 1.94 Å (Ti–O, the film's atom first); contacts within 1.17 times their covalent radii and 0.7 Å of both atoms' shortest: Ti–O 10.4 per nm² at 1.94–2.20 Å, Ni–O 4.1 per nm² at 2.04–2.05 Å, Ni–Ti 4.1 per nm² at 2.38–2.71 Å", "structure": {"cell_A": [[0.0, 4.133, 0.0], [-11.686, 0.0, 0.0], [0.0, 0.0, 53.76]], "symbols": "Pb O Ti O O Pb O Ti O O Pb O Ti O O Pb O Ti O O Pb O Ti O O Pb O Ti O O Pb O Ti O O Pb O Ti O O Pb O Ti O O Pb O Ti O O Pb O Ti O O Pb O Ti O O Pb O Ti O O Pb O Ti O O Pb O Ti O O Ti Ni Sn Ti Ni Sn Ti Ni Sn Ti Ni Sn Ti Ni Sn Ti Ni Sn Ti Ni Sn Ti Ni Sn Ti Ni Sn Ti Ni Sn Ti Ni Sn Ti Ni Sn Ti Ni Sn Ti Ni Sn Ti Ni Sn Ti Ni Sn Ti Ni Sn Ti Ni Sn Ti Ni Sn Ti Ni Sn Ti Ni Sn Ti Ni Sn", "substrate_atoms": 75, "positions_from_the_learned_potential_A": [[-7.78, 3.96, 6.52], [-5.85, 2.58, 6.51], [-5.84, 2.21, 8.36], [-5.85, 0.44, 8.37], [-7.79, 2.58, 8.39], [-7.78, 4.12, 10.39], [-5.85, 2.56, 10.36], [-5.84, 2.23, 12.3], [-5.84, 0.44, 12.3], [-7.79, 2.54, 12.3], [-7.79, 0.02, 14.25], [-5.84, 2.54, 14.25], [-5.84, 2.23, 16.19], [-5.84, 0.44, 16.19], [-7.79, 2.54, 16.19], [-7.79, 0.02, 18.14], [-5.84, 2.54, 18.14], [-5.82, 2.25, 20.07], [-5.83, 0.44, 20.11], [-7.78, 2.53, 20.16], [-7.81, 0.04, 21.96], [-5.63, 2.54, 22.01], [-5.94, 2.27, 23.92], [-5.37, 0.4, 23.84], [-7.76, 2.41, 23.72], [-3.89, 3.96, 6.52], [-1.95, 2.58, 6.51], [-1.94, 2.21, 8.36], [-1.95, 0.44, 8.37], [-3.9, 2.58, 8.39], [-3.89, 4.12, 10.39], [-1.95, 2.56, 10.36], [-1.95, 2.23, 12.3], [-1.95, 0.44, 12.3], [-3.9, 2.54, 12.3], [-3.9, 0.02, 14.25], [-1.95, 2.54, 14.25], [-1.95, 2.23, 16.19], [-1.95, 0.44, 16.19], [-3.9, 2.54, 16.19], [-3.9, 0.02, 18.14], [-1.95, 2.54, 18.14], [-1.96, 2.25, 20.05], [-1.9, 0.46, 20.11], [-3.87, 2.52, 20.03], [-3.94, 0.18, 21.9], [-2.11, 2.49, 22.23], [-1.94, 2.38, 24.07], [-2.31, 0.39, 24.33], [-3.97, 2.45, 24.87], [-11.68, 3.96, 6.52], [-9.74, 2.58, 6.51], [-9.73, 2.21, 8.36], [-9.74, 0.44, 8.37], [-0.0, 2.58, 8.39], [-11.68, 4.12, 10.39], [-9.74, 2.56, 10.36], [-9.74, 2.23, 12.3], [-9.74, 0.44, 12.3], [0.0, 2.54, 12.3], [0.0, 0.02, 14.25], [-9.74, 2.54, 14.25], [-9.74, 2.23, 16.19], [-9.74, 0.44, 16.19], [0.0, 2.54, 16.19], [0.0, 0.02, 18.14], [-9.74, 2.54, 18.14], [-9.75, 2.25, 20.08], [-9.77, 0.45, 20.14], [-0.04, 2.56, 20.15], [-11.66, 0.08, 21.96], [-9.84, 2.58, 22.0], [-9.7, 2.35, 23.94], [-9.69, 0.36, 24.1], [-0.06, 2.41, 24.0], [-4.21, 0.35, 46.95], [-11.48, 2.41, 46.96], [-1.29, 0.35, 47.25], [-1.19, 2.41, 45.03], [-2.65, 0.35, 45.0], [-4.11, 2.41, 44.96], [-4.11, 0.35, 42.89], [-11.41, 2.41, 42.89], [-1.2, 0.35, 42.91], [-1.19, 2.41, 40.81], [-2.64, 0.34, 40.81], [-4.12, 2.41, 40.81], [-4.11, 0.35, 38.71], [-11.41, 2.41, 38.71], [-1.2, 0.34, 38.71], [-1.19, 2.41, 36.61], [-2.64, 0.34, 36.61], [-4.12, 2.41, 36.61], [-4.11, 0.35, 34.52], [-11.41, 2.41, 34.52], [-1.2, 0.34, 34.51], [-1.19, 2.41, 32.42], [-2.64, 0.34, 32.42], [-4.12, 2.41, 32.42], [-4.1, 0.35, 30.33], [-11.4, 2.41, 30.3], [-1.19, 0.34, 30.34], [-1.23, 2.41, 28.28], [-2.64, 0.35, 28.24], [-4.09, 2.41, 28.27], [-4.09, 0.37, 25.5], [-11.34, 2.4, 25.97], [-1.0, 0.34, 26.41], [-10.05, 0.35, 46.95], [-5.63, 2.41, 46.96], [-7.13, 0.35, 47.25], [-7.03, 2.41, 45.03], [-8.49, 0.35, 45.0], [-9.95, 2.41, 44.96], [-9.95, 0.35, 42.89], [-5.57, 2.41, 42.89], [-7.04, 0.35, 42.91], [-7.03, 2.41, 40.81], [-8.49, 0.34, 40.81], [-9.96, 2.41, 40.81], [-9.95, 0.35, 38.71], [-5.57, 2.41, 38.71], [-7.04, 0.34, 38.71], [-7.03, 2.41, 36.61], [-8.49, 0.34, 36.61], [-9.96, 2.41, 36.61], [-9.95, 0.35, 34.52], [-5.57, 2.41, 34.52], [-7.04, 0.34, 34.51], [-7.03, 2.41, 32.42], [-8.49, 0.34, 32.42], [-9.96, 2.41, 32.42], [-9.94, 0.34, 30.3], [-5.56, 2.41, 30.34], [-7.04, 0.35, 30.34], [-7.01, 2.43, 28.28], [-8.5, 0.34, 28.26], [-9.98, 2.4, 28.17], [-9.83, 0.32, 26.04], [-5.49, 2.46, 26.26], [-6.96, 0.37, 26.29]], "relaxed_positions_A": [[-7.78, 3.96, 6.52], [-5.85, 2.58, 6.51], [-5.84, 2.21, 8.36], [-5.85, 0.44, 8.37], [-7.79, 2.58, 8.39], [-7.78, 4.12, 10.39], [-5.85, 2.56, 10.36], [-5.84, 2.23, 12.3], [-5.84, 0.44, 12.3], [-7.79, 2.54, 12.3], [-7.79, 0.02, 14.25], [-5.84, 2.54, 14.25], [-5.84, 2.23, 16.19], [-5.84, 0.44, 16.19], [-7.79, 2.54, 16.19], [-7.79, 0.02, 18.14], [-5.84, 2.54, 18.14], [-5.82, 2.25, 20.08], [-5.83, 0.44, 20.12], [-7.79, 2.54, 20.16], [-7.77, 0.02, 21.97], [-5.66, 2.54, 22.05], [-5.93, 2.23, 23.97], [-5.3, 0.41, 23.88], [-7.79, 2.41, 23.74], [-3.89, 3.96, 6.52], [-1.95, 2.58, 6.51], [-1.94, 2.21, 8.36], [-1.95, 0.44, 8.37], [-3.9, 2.58, 8.39], [-3.89, 4.12, 10.39], [-1.95, 2.56, 10.36], [-1.95, 2.23, 12.3], [-1.95, 0.44, 12.3], [-3.9, 2.54, 12.3], [-3.9, 0.02, 14.25], [-1.95, 2.54, 14.25], [-1.95, 2.23, 16.19], [-1.95, 0.44, 16.19], [-3.9, 2.54, 16.19], [-3.9, 0.02, 18.14], [-1.95, 2.54, 18.14], [-1.96, 2.26, 20.07], [-1.91, 0.45, 20.13], [-3.88, 2.54, 20.05], [-3.91, 0.17, 21.89], [-2.08, 2.52, 22.2], [-1.92, 2.34, 24.1], [-2.3, 0.43, 24.29], [-3.96, 2.46, 24.9], [-11.68, 3.96, 6.52], [-9.74, 2.58, 6.51], [-9.73, 2.21, 8.36], [-9.74, 0.44, 8.37], [-0.0, 2.58, 8.39], [-11.68, 4.12, 10.39], [-9.74, 2.56, 10.36], [-9.74, 2.23, 12.3], [-9.74, 0.44, 12.3], [0.0, 2.54, 12.3], [0.0, 0.02, 14.25], [-9.74, 2.54, 14.25], [-9.74, 2.23, 16.19], [-9.74, 0.44, 16.19], [0.0, 2.54, 16.19], [0.0, 0.02, 18.14], [-9.74, 2.54, 18.14], [-9.75, 2.25, 20.07], [-9.77, 0.46, 20.14], [-0.03, 2.57, 20.14], [-11.72, 0.05, 21.97], [-9.84, 2.61, 22.01], [-9.7, 2.3, 23.88], [-9.71, 0.41, 24.18], [-0.05, 2.41, 24.01], [-4.18, 0.32, 47.02], [-11.45, 2.38, 47.03], [-1.26, 0.32, 47.31], [-1.17, 2.38, 45.1], [-2.63, 0.32, 45.06], [-4.08, 2.38, 45.02], [-4.08, 0.32, 42.95], [-11.39, 2.38, 42.95], [-1.17, 0.31, 42.97], [-1.17, 2.38, 40.88], [-2.62, 0.31, 40.88], [-4.09, 2.38, 40.88], [-4.09, 0.31, 38.78], [-11.39, 2.38, 38.78], [-1.17, 0.31, 38.78], [-1.17, 2.38, 36.68], [-2.62, 0.31, 36.68], [-4.09, 2.38, 36.68], [-4.09, 0.31, 34.58], [-11.39, 2.38, 34.58], [-1.17, 0.31, 34.58], [-1.17, 2.38, 32.48], [-2.62, 0.31, 32.48], [-4.09, 2.38, 32.48], [-4.09, 0.31, 30.4], [-11.38, 2.38, 30.36], [-1.16, 0.31, 30.4], [-1.21, 2.37, 28.32], [-2.6, 0.31, 28.33], [-4.06, 2.38, 28.32], [-4.09, 0.35, 25.51], [-11.36, 2.37, 26.02], [-1.05, 0.29, 26.42], [-10.03, 0.32, 47.02], [-5.61, 2.38, 47.03], [-7.11, 0.32, 47.31], [-7.01, 2.38, 45.1], [-8.47, 0.32, 45.06], [-9.93, 2.38, 45.02], [-9.93, 0.32, 42.95], [-5.54, 2.38, 42.95], [-7.01, 0.31, 42.97], [-7.01, 2.38, 40.88], [-8.46, 0.31, 40.88], [-9.94, 2.38, 40.88], [-9.93, 0.31, 38.78], [-5.54, 2.38, 38.78], [-7.02, 0.31, 38.78], [-7.01, 2.38, 36.68], [-8.46, 0.31, 36.68], [-9.94, 2.38, 36.68], [-9.93, 0.31, 34.58], [-5.54, 2.38, 34.58], [-7.02, 0.31, 34.58], [-7.01, 2.38, 32.48], [-8.46, 0.31, 32.48], [-9.94, 2.38, 32.48], [-9.93, 0.31, 30.36], [-5.54, 2.39, 30.4], [-7.01, 0.32, 30.4], [-6.96, 2.4, 28.32], [-8.47, 0.31, 28.32], [-9.95, 2.37, 28.22], [-9.82, 0.28, 26.12], [-5.46, 2.44, 26.3], [-6.98, 0.35, 26.26]], "largest_force_eV_per_A": 0.048}, "notes_on_the_results": {"warnings": ["The slab of PbTiO₃ carries a field, by which its levels are put 0.15 eV lower at the interface than in its middle. The values are less sure for that.", "The joined cell has next to no gap in r²SCAN, so the offsets depend on how the states there are filled."]}, "run_times": ["structure search with the learned potential PET-MAD and D3 (141 atoms): 465 s on 16 vCPUs (AMD EPYC).", "r²SCAN+rVV10 potentials and edges of a bulk crystal in our DFT code, 2 runs (3 to 5 atoms): 4 to 7 s each on 16 vCPUs (AMD EPYC).", "HSE06 band edges of a bulk crystal in our DFT code, 2 runs (3 to 5 atoms): 9 to 10 s each on 16 vCPUs (AMD EPYC, Intel Xeon).", "r²SCAN+rVV10 relaxation of a slab in our DFT code, 5 runs (66 to 141 atoms): 33 to 781 s each on 16 vCPUs (AMD EPYC, Intel Xeon).", "r²SCAN+rVV10 single point of a slab in our DFT code, 5 runs (66 to 141 atoms): 19 to 383 s each on 16 vCPUs (AMD EPYC, Intel Xeon)."]}